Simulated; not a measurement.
{"formula": "Y2TiS5", "space_group": "Pnma", "property": "band gap", "method": {"name": "HSE06, without phonons or spin–orbit coupling, but for the values that name the coupling", "program": "dft", "known_error": "In our tests on 150 semiconductors to which it gave 1 to 4 eV, HSE06 missed the measured gap by 0.3 eV on average, and was up to about 1 eV too narrow in ionic ones."}, "values": {"band_gap_eV": 1.7, "gap_type": "direct", "valence_top_at": "Γ", "conduction_bottom_at": "Γ", "least_direct_gap_eV": 1.7, "band_gap_with_spin_orbit_eV": 1.69}, "structure": {"cell": {"a": 11.322, "b": 7.63, "c": 7.165}, "sites": [["Y", "8d", 0.1779, 0.0024, 0.0298], ["Ti", "4c", 0.4938, 0.25, 0.0772], ["S", "4c", 0.2027, 0.25, 0.3208], ["S", "4c", 0.3183, 0.25, 0.8394], ["S", "4c", 0.4949, 0.25, 0.4426], ["S", "8d", 0.085, 0.0325, 0.6602]], "relaxed_in": "r²SCAN", "starting_structure": "a guess, made by putting other elements into a known structure and scaling its cell"}, "ground_state": {"method": "r²SCAN", "program": "dft", "energy_above_hull_meV_per_atom": 43, "band_gap_eV": 1.16, "magnetic_order": "none"}, "notes_on_the_results": {"notes": ["The gap with spin–orbit coupling is HSE06's, less the 0.01 eV that the coupling takes from the gap in r²SCAN on this structure."]}, "run_times": {"this_property": ["HSE06 single point with band energies (32 atoms, 24 k-points, bands at 5 k-points): 43 s on 32 vCPUs (AMD EPYC).", "r²SCAN+SOC single point with band energies (32 atoms, 18 k-points, with a search for the band edges over many further k-points): 34 s on 16 vCPUs (AMD EPYC).", "Together these used 32 vCPU-minutes.", "Of these, the runs added for a study of the band edges with spin–orbit coupling (methods run: r²SCAN+SOC) used 9.1 vCPU-minutes.", "A calculation may also rest on runs that weren't added for it."]}}